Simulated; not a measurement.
{"series": "The (111) films of TaN (rock salt) with both faces ending in Ta", "what_changes": "the thickness", "about": "These values are gathered from the members' own records, and the series may have further members that aren't given here. A pair of members is compared in the methods that have both. The methods disagree on it if two put it in opposite orders, each by more than any stated margin, and it's otherwise too close to tell if one is within that margin. Signs are counted likewise. A percentage is null where the mean size is within the margin. Agreement between methods doesn't show that they're right.", "quantities": [{"quantity": "the ballistic conductance per area along [10-1], in 1/(fΩ m²)", "methods_and_checks": ["Plane-wave DFT in VASP, for perfect, free-standing cuts through the crystal, relaxed in r²SCAN in their shortest repeat, and scaled to each other method's lattice. PBEsol+SOC has spin–orbit coupling. Sizes are nominal. The ballistic conductance counts the open channels at 300 K, and isn't a resistivity. It hasn't been checked against measurements."], "members": [{"member": "0.38 nm, of Ta2N", "r²SCAN": 1.14, "PBEsol": 1.1, "RPBE": 1.08, "PBEsol+SOC": 1.07}, {"member": "0.64 nm, of Ta3N2", "r²SCAN": 0.722, "PBEsol": 0.766, "RPBE": 0.732, "PBEsol+SOC": 0.699}, {"member": "1.14 nm, of Ta5N4", "r²SCAN": 0.976, "PBEsol": 0.97, "RPBE": 0.945, "PBEsol+SOC": 0.921}, {"member": "1.91 nm, of Ta8N7", "r²SCAN": 0.957, "PBEsol": 0.961, "RPBE": 0.935, "PBEsol+SOC": 0.902}, {"member": "2.92 nm, of Ta12N11", "r²SCAN": 0.94, "PBEsol": 0.949, "RPBE": 0.918, "PBEsol+SOC": 0.874}], "agreement": {"margin": 0.05, "all methods": {"on_each_member's_sign": {"agree": 5, "disagree": 0}, "on_each_pair's_order": {"agree": 7, "disagree": 0, "too_close_to_tell": 3}}, "PBEsol against r²SCAN": {"on_each_member's_sign": {"agree": 5, "disagree": 0}, "on_each_pair's_order": {"agree": 7, "disagree": 0, "too_close_to_tell": 3}, "mean_difference": 0.0022, "mean_absolute_difference_as_percent_of_the_mean_size": 2.2, "mean_absolute_difference_in_changes_between_members_as_percent_of_their_mean_size": 21.0}, "RPBE against r²SCAN": {"on_each_member's_sign": {"agree": 5, "disagree": 0}, "on_each_pair's_order": {"agree": 7, "disagree": 0, "too_close_to_tell": 3}, "mean_difference": -0.025, "mean_absolute_difference_as_percent_of_the_mean_size": 3.1, "mean_absolute_difference_in_changes_between_members_as_percent_of_their_mean_size": 17.1}, "PBEsol+SOC against r²SCAN": {"on_each_member's_sign": {"agree": 5, "disagree": 0}, "on_each_pair's_order": {"agree": 7, "disagree": 0, "too_close_to_tell": 3}, "mean_difference": -0.0538, "mean_absolute_difference_as_percent_of_the_mean_size": 5.7, "mean_absolute_difference_in_changes_between_members_as_percent_of_their_mean_size": 12.0}}}, {"quantity": "the ballistic conductance per area along [1-21], in 1/(fΩ m²)", "methods_and_checks": ["Plane-wave DFT in VASP, for perfect, free-standing cuts through the crystal, relaxed in r²SCAN in their shortest repeat, and scaled to each other method's lattice. PBEsol+SOC has spin–orbit coupling. Sizes are nominal. The ballistic conductance counts the open channels at 300 K, and isn't a resistivity. It hasn't been checked against measurements."], "members": [{"member": "0.38 nm, of Ta2N", "r²SCAN": 1.16, "PBEsol": 1.1, "RPBE": 1.09, "PBEsol+SOC": 1.07}, {"member": "0.64 nm, of Ta3N2", "r²SCAN": 0.701, "PBEsol": 0.745, "RPBE": 0.712, "PBEsol+SOC": 0.674}, {"member": "1.14 nm, of Ta5N4", "r²SCAN": 0.971, "PBEsol": 0.959, "RPBE": 0.936, "PBEsol+SOC": 0.904}, {"member": "1.91 nm, of Ta8N7", "r²SCAN": 0.938, "PBEsol": 0.941, "RPBE": 0.916, "PBEsol+SOC": 0.882}, {"member": "2.92 nm, of Ta12N11", "r²SCAN": 0.923, "PBEsol": 0.932, "RPBE": 0.904, "PBEsol+SOC": 0.857}], "agreement": {"margin": 0.05, "all methods": {"on_each_member's_sign": {"agree": 5, "disagree": 0}, "on_each_pair's_order": {"agree": 7, "disagree": 0, "too_close_to_tell": 3}}, "PBEsol against r²SCAN": {"on_each_member's_sign": {"agree": 5, "disagree": 0}, "on_each_pair's_order": {"agree": 7, "disagree": 0, "too_close_to_tell": 3}, "mean_difference": -0.0032, "mean_absolute_difference_as_percent_of_the_mean_size": 2.7, "mean_absolute_difference_in_changes_between_members_as_percent_of_their_mean_size": 23.7}, "RPBE against r²SCAN": {"on_each_member's_sign": {"agree": 5, "disagree": 0}, "on_each_pair's_order": {"agree": 7, "disagree": 0, "too_close_to_tell": 3}, "mean_difference": -0.027, "mean_absolute_difference_as_percent_of_the_mean_size": 3.3, "mean_absolute_difference_in_changes_between_members_as_percent_of_their_mean_size": 18.4}, "PBEsol+SOC against r²SCAN": {"on_each_member's_sign": {"agree": 5, "disagree": 0}, "on_each_pair's_order": {"agree": 7, "disagree": 0, "too_close_to_tell": 3}, "mean_difference": -0.0612, "mean_absolute_difference_as_percent_of_the_mean_size": 6.5, "mean_absolute_difference_in_changes_between_members_as_percent_of_their_mean_size": 14.2}}}, {"quantity": "the excess energy over the bulk and any surplus element, for the nominal surface, as a mean of both faces, in J/m²", "methods_and_checks": ["Plane-wave DFT in VASP, for perfect, free-standing cuts through the crystal, relaxed in r²SCAN in their shortest repeat, and scaled to each other method's lattice. PBEsol+SOC has spin–orbit coupling. Sizes are nominal. The ballistic conductance counts the open channels at 300 K, and isn't a resistivity. It hasn't been checked against measurements."], "members": [{"member": "0.38 nm, of Ta2N", "r²SCAN": 2.33, "PBEsol": 2.45, "RPBE": 2.05}, {"member": "0.64 nm, of Ta3N2", "r²SCAN": 2.43, "PBEsol": 2.6, "RPBE": 2.18}, {"member": "1.14 nm, of Ta5N4", "r²SCAN": 2.47, "PBEsol": 2.62, "RPBE": 2.2}, {"member": "1.91 nm, of Ta8N7", "r²SCAN": 2.49, "PBEsol": 2.65, "RPBE": 2.23}, {"member": "2.92 nm, of Ta12N11", "r²SCAN": 2.49, "PBEsol": 2.65, "RPBE": 2.23}], "agreement": {"margin": 0.03, "all methods": {"on_each_member's_sign": {"agree": 5, "disagree": 0}, "on_each_pair's_order": {"agree": 6, "disagree": 0, "too_close_to_tell": 4}}, "PBEsol against r²SCAN": {"on_each_member's_sign": {"agree": 5, "disagree": 0}, "on_each_pair's_order": {"agree": 6, "disagree": 0, "too_close_to_tell": 4}, "mean_difference": 0.152, "mean_absolute_difference_as_percent_of_the_mean_size": 6.2, "mean_absolute_difference_in_changes_between_members_as_percent_of_their_mean_size": 28.9}, "RPBE against r²SCAN": {"on_each_member's_sign": {"agree": 5, "disagree": 0}, "on_each_pair's_order": {"agree": 6, "disagree": 0, "too_close_to_tell": 4}, "mean_difference": -0.264, "mean_absolute_difference_as_percent_of_the_mean_size": 10.8, "mean_absolute_difference_in_changes_between_members_as_percent_of_their_mean_size": 18.4}}}]}